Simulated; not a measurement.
{"property": "cleavage with guests", "host": "Mo", "host_structure": "bcc", "plane": "(1 0 0)", "guest": "Te on Mo sites", "coverage": "2.52 per nm², which is 1 in 4 of the plane's own cells", "series": ["The cleavage of bcc Mo on (1 0 0), with guests on Mo sites, 1 in 4 cells", "The cleavage of bcc Mo on (1 0 0), with Te on Mo sites"], "definition": "The guests lie in an ordered sheet at the cut. The work of separation is the energy to part the crystal at a cut, per unit area, and so is the sum of the two new faces' energies. The rigid one moves the two sides apart with no atom relaxed, and the traction is its slope with the opening. The relaxed work's change for each guest is the guest's energy on the new face less that in the crystal, which is the segregation energy in Rice and Wang's theory of embrittlement. A negative one weakens the crystal. The number of guests is fixed, as in a fast fracture, and every cell is neutral. The relaxed work takes them from their lowest form in the crystal to their lowest on a face, and the rigid one parts the crystal as it has relaxed around them. The rigid values are those of one cut. The cut one layer further along, or one that leaves the guests on the other half, can be weaker. Other defects of the same atoms in the crystal, such as an interstitial guest beside a vacancy, weren't searched, and may be lower. The z axis is the plane's normal, so a slab's upper face is (1 0 0).", "method": "r²SCAN in VASP 6.6.1 (a patched build), on 40 sites that are 15.8 Å thick, in a cell of 6.30 × 6.30 Å, with about 12.5 Å of vacuum once they're apart. The learned potential PET-MAD ranked the plane's cuts, of which r²SCAN's lowest was taken, and searched the clean faces for a reconstruction in this cell. It then relaxed the guest from the faces' outermost Mo sites, and from each sort of Mo site in the crystal, in 22 relaxations. r²SCAN relaxed the lowest forms, and every value and structure here is DFT's. In the crystal the plane's lattice and the cell's lean were held, and its height relaxed on the coarser mesh, so the traction at no opening isn't quite zero. The guest was given no moment of its own in its relaxations. In the guest's relaxations, the host's own atoms were given moments only on a face whose clean form has some. Proposed forms in which a layer peels off, or a whole dense plane of a clean face slides onto other sites, were left out, since in a metastable crystal they begin another phase. The slab's middle, with 8 of its atoms, was held as in the crystal. The rest was relaxed on 18 k-points, and the energy is on 49 k-points, with Methfessel–Paxton smearing of 0.16 eV and, where its faces differ, a dipole correction. A relaxation had that only if the slab has a gap and its two vacuum levels differ by over 1 eV. The closed cell has the same points in the plane, and its cut was opened by lengthening its third vector, with fewer points along that as it opens, which can move the curve's tail by up to 3% of the work. All values are from plane waves to 600 eV and the PAW datasets Mo_sv_GW and Te. Stresses were corrected for the basis's Pulay stress. Moments, parallel on each face, were tried on any d elements among the atoms that lose bonds. A magnetic state is given if it's over 4 meV lower, so where moments are just setting in, a traction can be too high by a few per cent of the peak. PBEsol, RPBE and r²SCAN+rVV10 repeated the key energies, and the traction at r²SCAN's peak, as single points on its structures, strained to their own lattices, but for r²SCAN+rVV10, which is on r²SCAN's. The other functionals had the starting moments of r²SCAN's magnetic states, and tried no others. Bader's charges are from critic2. Neighbours are listed out to 3.33 Å, or to 1.22 times the nearest one's distance if that is more, and gaps are those on the k-mesh. There is no spin–orbit coupling, zero-point motion or temperature.", "known_errors": "On the cases calculated so far, the main method missed its check against published measurements, most of them taken from abstracts or at second hand: against solutes' measured enthalpies of segregation to elements' surfaces, the sign was right in 63 of 69. The size was off by 85% (0.33 eV) at the median of 30, and typically 1.7 times the measured one, and the order was right in 87% of the pairs whose measurements differ by over 30%. In a few tests, a finer k-mesh, a thicker slab or single points in a second code, our DFT code, moved a guest's change in the relaxed work by about 0.01 eV, or under 1% of its cell's work. A harder search of 9 random cases moved none by over 0.01 eV. Those forms are included, but a face, or a guest on a site, may have a lower one too. The changes in the rigid work and the traction depend far more on the guest's form, and on how it lies to the cut: with N in AlN, two equally low forms give the first as 0.0 and −1.0 eV. ", "doubts": ["Some of these results are doubtful; see the notes after them."], "change_in_the_relaxed_work_eV_per_guest": {"r2SCAN": -3.62, "PBEsol": -3.45, "RPBE": -3.43, "r2SCAN+rVV10": -3.65}, "agreement_on_that_change": "The methods agree on the sign. They span 0.22 eV, or 6% of their mean size.", "change_in_the_relaxed_work_percent": {"r2SCAN": -21.5, "PBEsol": -19.9, "RPBE": -22.9, "r2SCAN+rVV10": -19.6}, "change_in_the_rigid_work_eV_per_guest": {"r2SCAN": -3.57, "PBEsol": -3.31, "RPBE": -3.32, "r2SCAN+rVV10": -3.6}, "change_in_the_peak_traction_percent": {"r2SCAN": -18.5, "PBEsol": -17.0, "RPBE": -18.8, "r2SCAN+rVV10": -17.9}, "agreement_on_the_traction's_change": "The methods agree on the sign. They span 1.8 percentage points, or 10% of their mean size.", "relaxed_work_of_separation_J_per_m2": {"with_guests": {"r2SCAN": 5.34, "PBEsol": 5.67, "RPBE": 4.59, "r2SCAN+rVV10": 6.01}, "clean": {"r2SCAN": 6.81, "PBEsol": 7.08, "RPBE": 5.96, "r2SCAN+rVV10": 7.48}}, "peak_traction_GPa": {"with_guests": {"r2SCAN": 34.9, "PBEsol": 35.0, "RPBE": 30.1, "r2SCAN+rVV10": 36.6}, "clean": {"r2SCAN": 42.9, "PBEsol": 42.2, "RPBE": 37.1, "r2SCAN+rVV10": 44.6}}, "cut": {"bonds_broken_in_the_cell": "16 Mo–Mo of 2.73 Å, 8 Mo–Mo of 3.15 Å", "outermost_atoms": "4 Mo on both faces", "gap_between_its_atomic_planes_ang": 1.58}, "perfect_crystal_r2SCAN": {"space_group": "Im-3m (229)", "conventional_cell_to_which_the_indices_refer": {"a_ang": 3.151}, "atoms": [{"element": "Mo", "neighbours_ang": "8 Mo at 2.729, 6 Mo at 3.151", "bader_charge_e": 0.0}]}, "guest_in_the_crystal_r2SCAN": {"distance_from_the_cut's_middle_ang": 0.81, "neighbours_ang": "8 Mo at 2.788, 4 Mo at 3.151, 2 Mo at 3.191", "bader_charge_e": -0.63, "expansion_along_the_normal_on_the_coarser_mesh_ang": 0.08, "that_on_the_finer_mesh_estimated_from_its_remaining_stress_ang": 0.05, "starts_on_the_coarser_mesh": [{"start": "one of the search's", "ended": "as the one given"}], "structure": {"cell_ang": [[6.303, 0.0, 0.0], [0.0, 6.303, 0.0], [0.0, 0.0, 15.835]], "atoms_ang": ["Mo 1.549 -1.549 0.831", "Mo 3.151 -3.151 2.399", "Mo 4.728 -4.728 3.973", "Mo 6.303 -6.303 5.528", "Mo 7.879 -7.879 7.126", "Mo 9.454 -9.454 8.714", "Mo 11.031 -11.031 10.278", "Mo 12.606 -12.606 11.871", "Mo 14.154 -14.154 13.420", "Mo 1.549 1.549 0.831", "Mo 3.151 0.000 2.400", "Mo 4.728 -1.575 3.973", "Mo 6.303 -3.151 5.550", "Mo 7.879 -4.727 7.126", "Mo 9.454 -6.303 8.701", "Mo 11.031 -7.878 10.278", "Mo 12.606 -9.454 11.851", "Mo 14.154 -11.057 13.420", "Mo 15.757 -12.606 15.043", "Mo 4.754 -1.549 0.831", "Mo 6.303 -3.151 2.400", "Mo 7.878 -4.728 3.973", "Mo 9.454 -6.303 5.550", "Mo 11.030 -7.879 7.126", "Mo 12.606 -9.454 8.701", "Mo 14.180 -11.031 10.278", "Mo 15.757 -12.606 11.851", "Mo 17.360 -14.154 13.420", "Mo 18.908 -15.757 15.043", "Mo 4.754 1.549 0.831", "Mo 6.303 0.000 2.381", "Mo 7.878 -1.575 3.973", "Mo 9.454 -3.151 5.537", "Mo 11.030 -4.727 7.126", "Mo 12.606 -6.303 8.723", "Mo 14.180 -7.878 10.278", "Mo 15.757 -9.454 11.852", "Mo 17.360 -11.057 13.420", "Mo 18.908 -12.606 15.043", "Te 15.757 -15.757 15.043"]}}, "guest_on_a_face_r2SCAN": {"face": "upper", "height_over_the_host's_outermost_atom_ang": 0.53, "neighbours_ang": "4 Mo at 2.934, 2 Mo at 3.191, 2 Mo at 3.202, 1 Mo at 3.496", "bader_charge_e": -0.59, "work_function_eV": {"upper_face": 3.47, "lower_face": 3.98}, "starts_on_the_coarser_mesh": [{"start": "one of the search's", "ended": "as the one given"}], "structure": {"cell_ang": [[6.303, 0.0, 0.0], [0.0, 6.303, 0.0], [0.0, 0.0, 26.7]], "atoms_ang": ["Mo 1.750 -1.399 6.360", "Mo 3.142 -3.162 7.795", "Mo 4.731 -4.724 9.409", "Mo 6.300 -6.306 10.955", "Mo 7.879 -7.879 12.553", "Mo 9.454 -9.454 14.128", "Mo 11.030 -11.028 15.719", "Mo 12.606 -12.605 17.233", "Mo 14.167 -14.163 18.904", "Mo 1.401 1.401 6.359", "Mo 3.160 0.008 7.795", "Mo 4.726 -1.577 9.410", "Mo 6.302 -3.153 10.956", "Mo 7.879 -4.727 12.553", "Mo 9.454 -6.303 14.128", "Mo 11.031 -7.878 15.720", "Mo 12.607 -9.452 17.243", "Mo 14.168 -11.044 18.903", "Mo 15.752 -12.600 20.252", "Mo 4.554 -1.749 6.364", "Mo 6.312 -3.143 7.795", "Mo 7.878 -4.728 9.408", "Mo 9.453 -6.305 10.956", "Mo 11.030 -7.879 12.553", "Mo 12.606 -9.454 14.128", "Mo 14.186 -11.026 15.719", "Mo 15.759 -12.605 17.243", "Mo 17.350 -14.164 18.912", "Mo 18.915 -15.762 20.252", "Mo 4.905 1.750 6.360", "Mo 6.295 -0.009 7.794", "Mo 7.882 -1.573 9.409", "Mo 9.452 -3.154 10.954", "Mo 11.030 -4.727 12.553", "Mo 12.606 -6.303 14.128", "Mo 14.184 -7.879 15.719", "Mo 15.758 -9.454 17.291", "Mo 17.351 -11.045 18.904", "Mo 18.903 -12.611 20.250", "Te 15.757 -15.757 20.787"]}}, "clean_slab_r2SCAN": {"work_function_eV": 3.97, "largest_move_from_the_crystal's_sites_ang": 0.27, "gain_over_the_plane's_own_cell_by_reconstructing_J_per_m2": 0.15}, "rigid_opening_with_guests_r2SCAN": {"columns": ["opening_ang", "energy_J_per_m2", "traction_GPa", "largest_moment_muB"], "rows": ["0 | 0.0 | 0.62 | –", "0.25 | 0.392 | 26.5 | –", "0.45 | 1.008 | 33.8 | –", "0.59 | 1.492 | 34.9 | –", "0.65 | 1.702 | 34.8 | –", "0.9 | 2.542 | 32.0 | –", "1.4 | 3.918 | 22.9 | –", "2.2 | 5.176 | 10.2 | 0.57", "apart | 6.131 | – | 0.58"]}, "rigid_opening_clean_r2SCAN": {"columns": ["opening_ang", "energy_J_per_m2", "traction_GPa", "largest_moment_muB"], "rows": ["0 | 0.0 | -0.46 | –", "0.25 | 0.418 | 31.0 | –", "0.45 | 1.153 | 40.9 | –", "0.65 | 2.0 | 42.9 | –", "0.9 | 3.052 | 40.6 | –", "1.4 | 4.792 | 29.3 | –", "2.2 | 6.391 | 12.4 | 0.62", "apart | 7.573 | – | 0.74"]}, "notes_on_the_results": {"doubts": ["From either of two starts, a single point for PBEsol's value kept under half the moments of the state that it repeats, so it may be another magnetic state's.", "From either of two starts, a single point for RPBE's value kept under half the moments of the state that it repeats, so it may be another magnetic state's.", "r²SCAN gave the host's atoms at the faces moments of up to 0.74 μB, though the crystal isn't a magnet. It tends to overstate metals' magnetism."]}, "run_times": ["r²SCAN relaxation of the crystal, in VASP (1 atoms): 178 s on 16 vCPUs (AMD EPYC).", "a search of cuts and their faces on the learned potential PET-MAD (10 atoms): 68 s on 16 vCPUs (Intel Xeon).", "r²SCAN relaxation of a slab, in VASP (10 atoms): 504 s on 16 vCPUs (AMD EPYC).", "r²SCAN trial of moments, in VASP (10 atoms): 2,384 s on 16 vCPUs (AMD EPYC).", "r²SCAN relaxation of a slab, from a shake, in VASP (10 atoms): 1,091 s on 16 vCPUs (AMD EPYC).", "a search of faces in a wider cell on the learned potential PET-MAD (40 atoms): 252 s on 16 vCPUs (Intel Xeon).", "r²SCAN relaxation of a slab, in VASP, 3 runs (40 atoms): 1,081 to 3,816 s each on 32 vCPUs (AMD EPYC).", "r²SCAN trial of moments, in VASP (40 atoms): 6,161 s on 32 vCPUs (AMD EPYC).", "r²SCAN relaxation of a slab, from a shake, in VASP (40 atoms): 6,433 s on 32 vCPUs (AMD EPYC).", "a search of a guest's sites on the learned potential PET-MAD (40 atoms): 75 s on 16 vCPUs (AMD EPYC).", "r²SCAN single point of the closed cell, in VASP, 3 runs (40 atoms): 1,000 to 1,833 s each on 32 vCPUs (AMD EPYC).", "r²SCAN single point of a slab, in VASP, 4 runs (40 atoms): 3,921 to 33,971 s each on 32 vCPUs (AMD EPYC, Intel Xeon).", "r²SCAN single point of a partly opened cut, in VASP, 13 runs (40 atoms): 1,356 to 10,565 s each on 32 vCPUs (AMD EPYC, Intel Xeon).", "PBEsol relaxation of the crystal, in VASP (1 atoms): 78 s on 16 vCPUs (AMD EPYC).", "PBEsol single point of the closed cell, in VASP, 2 runs (40 atoms): 855 to 1,096 s each on 32 vCPUs (AMD EPYC, Intel Xeon).", "PBEsol single point of a slab, in VASP, 6 runs (40 atoms): 1,994 to 4,584 s each on 32 vCPUs (AMD EPYC, Intel Xeon).", "PBEsol single point of a partly opened cut, in VASP, 2 runs (40 atoms): 907 to 1,180 s each on 32 vCPUs (AMD EPYC, Intel Xeon).", "RPBE relaxation of the crystal, in VASP (1 atoms): 36 s on 16 vCPUs (AMD EPYC).", "RPBE single point of the closed cell, in VASP, 2 runs (40 atoms): 942 to 1,200 s each on 32 vCPUs (AMD EPYC, Intel Xeon).", "RPBE single point of a slab, in VASP, 6 runs (40 atoms): 1,734 to 5,102 s each on 32 vCPUs (AMD EPYC, Intel Xeon).", "RPBE single point of a partly opened cut, in VASP, 2 runs (40 atoms): 847 to 1,183 s each on 32 vCPUs (AMD EPYC, Intel Xeon).", "r²SCAN+rVV10 single point of the closed cell, in VASP, 2 runs (40 atoms): 1,224 to 1,457 s each on 32 vCPUs (AMD EPYC).", "r²SCAN+rVV10 single point of a slab, in VASP, 4 runs (40 atoms): 1,966 to 6,798 s each on 32 vCPUs (AMD EPYC).", "r²SCAN+rVV10 single point of a partly opened cut, in VASP, 2 runs (40 atoms): 1,461 to 1,623 s each on 32 vCPUs (AMD EPYC, Intel Xeon).", "r²SCAN relaxation of the crystal with its guest, in VASP (40 atoms): 1,836 s on 32 vCPUs (AMD EPYC)."]}